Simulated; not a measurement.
{"reaction": "WCl5 + H2O2 → W(OOH)Cl4 + HCl", "what": "Protolysis in the gas: the OOH of H2O2 takes the place of Cl on W, and that leaves with its H.", "about": "One reaction of two uncharged molecules in the gas. The first is a precursor for atomic layer or chemical vapour deposition, a fragment of one or the product of its earlier exchanges, and the other a co-reactant, etchant, by-product or radical that it may meet. Such reactions run where doses overlap, and are only analogues of those on a surface. The reaction was listed by rule, so the same pair may react faster in another way, and its molecules may never have been made. Each is taken as a monomer, though some, such as BH3 and many of Al's, dimerise. Formulas show which atoms are joined, and no multiple bonds.", "method": {"program": "PySCF 2.15.1, in Gaussian basis sets with density fitting. Elements beyond Kr have scalar-relativistic core potentials, and lighter ones no relativity.", "search": "The learned potential OrbMol-v2 searched each molecule's shapes, conformers and spins. It sought the path from random guesses with the bonds half made, and by drawing the free molecules together, and followed each saddle down on both sides. Isomers of one complex are taken to interconvert freely.", "structures": "The lowest few forms of each molecule and the lowest path's saddles were relaxed in ωB97X-D3(BJ), in def2-TZVP with def2-SVP on C and H. So were that path's intermediates, and the reactants' complex and the deepest one where the potential binds them by over 34 kJ/mol, in one whole spin. That functional also gave the harmonic vibrations (by finite differences), the dipoles, the Mayer bond orders and the Hirshfeld charges, whose free atoms are spherical, spin-restricted Hartree–Fock ones.", "energies": "Single points on those structures in def2-TZVPD, with no counterpoise correction. ωB97M-V is the main method, and each molecule has the spin that is lowest in it. Open shells are unrestricted, and so is a singlet saddle, pair's complex or molecule with a partly filled d shell, where ωB97X-D3(BJ) finds that lower. Those states were tested for stability only in that functional, from which the others start. The d⁰ molecules of Cr, Ru and Os were tested too, unless a doubt says otherwise, but are taken as open shells only where all four functionals prefer that by 8 kJ/mol or more, since exact exchange favours it. Other singlet molecules are restricted and untested. r²SCAN has no exact exchange, and usually puts barriers too low. Spin–orbit coupling is left out, but for the levels of free O, OH and halogen atoms, which are from separate first-order PBE0 runs in our DFT code.", "CCSD(T)": "On restricted Hartree–Fock orbitals with a frozen core, in def2-TZVPP, plus MP2's change on going to def2-QZVPP. It isn't extrapolated to a complete basis. Transition metals' outer s and p shells, and the d shells of Ga to Br and In to I, are correlated in these valence bases with no counterpoise correction, which overbinds their saddles and complexes (by up to 26 kJ/mol, or 39%, in a few tests in MP2).", "thermal_terms": "Ideal gases at 1 bar, of rigid rotors with unscaled harmonic vibrations, each in one conformer. The entropy of modes under about 100 cm⁻¹ is damped by Grimme's formula. All the methods share these terms.", "rates": "Transition-state theory from the free reactants over each saddle, with Eckart's tunnelling. That is in series with their meeting, as hard spheres 5 Å across, and with the products' parting, by detailed balance with such a meeting (or for a single product, with its falling apart at kT/h). They're forward rates, in the limit of high pressure, with any complex in a steady state. An error of 10 kJ/mol changes one eightfold at 300 °C. The shared entropies' error can be tenfold too, and isn't in the spread."}, "known_errors": ["Against measurements on small molecules, ωB97M-V missed three of our five marks. Its reaction enthalpies are off by 7 kJ/mol on average (8%) in 27 cases with no transition metal, which passed, and by 20 (24%) in 14 with one, which missed. Its 16 rates of abstraction are off threefold on average, which passed. Its 12 other rates are off twentyfold, and their changes between like cases by 106%, which missed. The worst are its only two of transition metals: Ti(NMe2)4 with NH3 is ten million times too slow, for no known reason, and Fe(CO)4 with H2, which changes spin, 20,000 times too fast. Its 20 activation energies are off by 7 kJ/mol (42%), which missed. In that order CCSD(T), which lacks that Ti case, is off by 6%, 16%, elevenfold, eightfold and 21%. Four more cases have no calculated rate. Nearly all the rates are of silanes and germanes, and none is of Mo, W, Ru, Rh or Ir, nor of an exchange between centres, a silylation, an addition to an oxo or a transfer of O.", "In 47 random cases with a rate, most of them small, a separate search from other random starts gave one over ten times higher in 1 (2%), by 300,000 times, and over ten times lower in 2.", "DFT refines only the potential's lowest saddle for a stage, unless that fails. "], "molecules": {"WCl5": {"spin": "doublet", "reacting_bonds": ["W–Cl 2.30 Å, order 1.10"], "charges_e": ["W +0.51"], "dipole_D": 0.77, "symmetry_number": 6}, "H2O2": {"spin": "singlet", "reacting_bonds": ["H–O 0.97 Å, order 0.98"], "dipole_D": 1.85, "symmetry_number": 2}, "W(OOH)Cl4": {"spin": "doublet", "reacting_bonds": ["W–O 1.91 Å, order 1.01; summed over that group's 2 donor atoms, 1.36"], "charges_e": ["W +0.54"], "dipole_D": 2.05, "symmetry_number": 1}, "HCl": {"spin": "singlet", "reacting_bonds": ["H–Cl 1.28 Å, order 0.99"], "dipole_D": 1.26, "symmetry_number": 1}}, "reaction_enthalpy_at_298_K_kJ_mol": {"ωB97M-V": -28.4, "PW6B95-D3(BJ)": -20.7, "PBE0-D3(BJ)": -18.4, "r²SCAN-D4": -32.2, "CCSD(T)": -31.2, "range": "13.8 kJ/mol, 53% of their mean size", "signs": "agree"}, "of_which_zero_point_kJ_mol": -7.6, "reaction_entropy_at_298_K_J_mol_K": -14.2, "ωB97M-V_reaction_free_energy_at_1_bar_kJ_mol": {"100 °C": -23.3, "200 °C": -22.3, "300 °C": -21.5, "400 °C": -20.9}, "paths": [{"whole_spin": "doublet", "tries": 264, "path": "The lowest found. A lower one may exist.", "stages": [{"saddle_between": "the reactants' complex and the products' complex, by descents in DFT", "imaginary_mode_cm-1": "776i", "enthalpy_over_the_free_reactants_at_298_K_kJ_mol": {"ωB97M-V": 9.4, "PW6B95-D3(BJ)": 11.5, "PBE0-D3(BJ)": 3.6, "r²SCAN-D4": -13.1, "CCSD(T)": 8.4, "range": "24.6 kJ/mol, 267% of their mean size", "signs": "differ"}, "of_which_zero_point_kJ_mol": -8.6, "entropy_at_298_K_J_mol_K": -162.7, "parting": ["W–Cl 2.61 Å, order 0.50", "H–O 1.39 Å, order 0.24"], "forming": ["W–O 2.00 Å, order 0.80; summed over that group's 2 donor atoms, 0.87", "H–Cl 1.43 Å, order 0.67"], "charge_on_the_first_reactants_atoms_e": 0.0, "spin_on_them": 0.98, "structure_Å": "W 0.00 0.00 0.00; Cl 1.46 1.75 -0.10; Cl -0.51 0.38 2.15; Cl -1.60 -1.71 -0.11; Cl -1.93 1.66 -0.58; Cl 1.65 -1.50 -0.03; O -0.29 0.14 -1.97; H -1.32 1.03 -1.71; O -0.53 -0.97 -2.81; H -1.10 -1.54 -2.24"}], "lowest_complexes_found": [{"what": "the reactants' complex", "enthalpy_over_the_free_reactants_at_298_K_kJ_mol": {"ωB97M-V": -63.1, "PW6B95-D3(BJ)": -58.3, "PBE0-D3(BJ)": -58.9, "r²SCAN-D4": -65.2, "range": "6.9 kJ/mol, 11% of their mean size", "signs": "agree"}, "entropy_at_298_K_J_mol_K": -155.8, "parting": ["W–Cl 2.35 Å, order 0.96", "H–O 0.98 Å, order 0.92"], "forming": ["W–O 2.29 Å, order 0.34; summed over that group's 2 donor atoms, 0.37", "H–Cl 2.23 Å, order 0.09"], "charge_on_the_first_reactants_atoms_e": -0.15, "spin_on_them": 0.98}]}], "rates": {"°C": [100, 200, 300, 400], "log10_rate_constant_cm3_per_molecule_and_s": {"ωB97M-V": [-16.1, -15.6, -15.3, -15.1], "PW6B95-D3(BJ)": [-16.3, -15.9, -15.5, -15.2], "PBE0-D3(BJ)": [-15.3, -15.0, -14.8, -14.6], "r²SCAN-D4": [-13.1, -13.3, -13.3, -13.4], "CCSD(T)": [-15.9, -15.5, -15.2, -15.0], "range": [3.2, 2.6, 2.2, 1.8]}, "ωB97M-V_log10_chance_per_collision": [-6.7, -6.3, -6.0, -5.8], "ωB97M-V_limited_at_300_°C_by": "a saddle", "ωB97M-V_tunnelling_factor_at_the_highest_saddle": [1.5, 1.3, 1.2, 1.1]}, "doubts": ["An open 5d shell has strong spin–orbit coupling, which is left out, and can move these energies by tens of kJ/mol."], "run_times": ["search over shapes, conformers and spins, with the learned potential OrbMol-v2, 4 runs (2 to 8 atoms): 10 to 42 s each on 4 vCPUs (AMD EPYC).", "ωB97X-D3(BJ) relaxations and vibrations, and single points in four functionals, in PySCF, 2 runs (6 to 8 atoms): 1,793 to 3,800 s each on 16 vCPUs (AMD EPYC, Intel Xeon).", "ωB97X-D3(BJ) relaxations and vibrations, and single points in four functionals, in PySCF, 2 runs (2 to 4 atoms): 8 to 23 s each on 4 vCPUs (AMD EPYC).", "search for a reaction's path, with the learned potential OrbMol-v2, 2 runs (10 atoms): 213 to 591 s each on 16 vCPUs (AMD EPYC).", "ωB97X-D3(BJ) saddle search and vibrations, and single points in four functionals, in PySCF (10 atoms): 4,594 s on 16 vCPUs (AMD EPYC).", "ωB97X-D3(BJ) relaxation of a complex, its vibrations, and single points in four functionals, in PySCF (10 atoms): 2,194 s on 16 vCPUs (AMD EPYC).", "CCSD(T) in a triple-zeta basis, and MP2 in that and a quadruple-zeta one, in PySCF, 2 runs (8 to 10 atoms): 4,244 to 18,196 s each on 32 vCPUs (AMD EPYC, Intel Xeon).", "CCSD(T) in a triple-zeta basis, and MP2 in that and a quadruple-zeta one, in PySCF (6 atoms): 5,439 s on 16 vCPUs (AMD EPYC).", "CCSD(T) in a triple-zeta basis, and MP2 in that and a quadruple-zeta one, in PySCF, 2 runs (2 to 4 atoms): 4 to 10 s each on 4 vCPUs (AMD EPYC)."]}